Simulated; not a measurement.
{"series": "Ordered monolayers: R–COOH → RCOO* + ½ H₂; bare RuAl(110); 2.28 molecules per nm²", "what_changes": "the tail", "about": "These values are gathered from the members' own records, and the series may have further members that aren't given here. A pair of members is compared in the methods that have both. The methods disagree on it if two put it in opposite orders, each by more than any stated margin, and it's otherwise too close to tell if one is within that margin. Signs are counted likewise. A percentage is null where the mean size is within the margin. Agreement between methods doesn't show that they're right.", "quantities": [{"quantity": "the energy of the equation, per molecule, in eV", "methods_and_checks": ["Plane-wave PAW DFT in VASP 6.6.1, at 0 K with no vibrations. rev-vdW-DF2 relaxed the structures, and r²SCAN+rVV10, optB88-vdW and BEEF-vdW are single points on those. These calculations missed our marks against measured monolayers, as their changes of work function are off by 69 to 87%, mostly too negative, and their energies are unchecked. A second, harder search of 55 random layers found a packing over 0.1 eV lower for 3 of them, by up to 0.3 eV (16%). It moved their changes of work function, which depend strongly on the packing, by about 0.14 eV (12%) on average, and by up to 1.6 eV."], "members": [{"member": "R = 1H,1H,2H,2H-perfluorohexyl", "rev-vdW-DF2": -1.69, "r²SCAN+rVV10": -1.83, "optB88-vdW": -1.98, "BEEF-vdW": -1.42}, {"member": "R = 1H,1H,2H,2H-perfluorodecyl", "rev-vdW-DF2": -1.92, "r²SCAN+rVV10": -2.08, "optB88-vdW": -2.46, "BEEF-vdW": -1.82}], "agreement": {"margin": 0.1, "all methods": {"on_each_member's_sign": {"agree": 2, "disagree": 0}, "on_each_pair's_order": {"agree": 1, "disagree": 0}}, "r²SCAN+rVV10 against rev-vdW-DF2": {"on_each_member's_sign": {"agree": 2, "disagree": 0}, "on_each_pair's_order": {"agree": 1, "disagree": 0}, "mean_difference": -0.15, "mean_absolute_difference_as_percent_of_the_mean_size": 8.3, "mean_absolute_difference_in_changes_between_members_as_percent_of_their_mean_size": 8.7}, "optB88-vdW against rev-vdW-DF2": {"on_each_member's_sign": {"agree": 2, "disagree": 0}, "on_each_pair's_order": {"agree": 1, "disagree": 0}, "mean_difference": -0.415, "mean_absolute_difference_as_percent_of_the_mean_size": 23.0, "mean_absolute_difference_in_changes_between_members_as_percent_of_their_mean_size": 108.7}, "BEEF-vdW against rev-vdW-DF2": {"on_each_member's_sign": {"agree": 2, "disagree": 0}, "on_each_pair's_order": {"agree": 1, "disagree": 0}, "mean_difference": 0.185, "mean_absolute_difference_as_percent_of_the_mean_size": 10.2, "mean_absolute_difference_in_changes_between_members_as_percent_of_their_mean_size": 73.9}}}, {"quantity": "the change of work function, in eV", "methods_and_checks": ["Plane-wave PAW DFT in VASP 6.6.1, at 0 K with no vibrations. rev-vdW-DF2 relaxed the structures, and r²SCAN+rVV10, optB88-vdW and BEEF-vdW are single points on those. These calculations missed our marks against measured monolayers, as their changes of work function are off by 69 to 87%, mostly too negative, and their energies are unchecked. A second, harder search of 55 random layers found a packing over 0.1 eV lower for 3 of them, by up to 0.3 eV (16%). It moved their changes of work function, which depend strongly on the packing, by about 0.14 eV (12%) on average, and by up to 1.6 eV."], "members": [{"member": "R = 1H,1H,2H,2H-perfluorohexyl", "rev-vdW-DF2": -0.09, "r²SCAN+rVV10": -0.11, "optB88-vdW": -0.07, "BEEF-vdW": 0.02}, {"member": "R = 1H,1H,2H,2H-perfluorodecyl", "rev-vdW-DF2": -0.45, "r²SCAN+rVV10": -0.5, "optB88-vdW": -0.43, "BEEF-vdW": -0.37}], "agreement": {"margin": 0.3, "all methods": {"on_each_member's_sign": {"agree": 1, "disagree": 0, "too_close_to_tell": 1}, "on_each_pair's_order": {"agree": 1, "disagree": 0}}, "r²SCAN+rVV10 against rev-vdW-DF2": {"on_each_member's_sign": {"agree": 1, "disagree": 0, "too_close_to_tell": 1}, "on_each_pair's_order": {"agree": 1, "disagree": 0}, "mean_difference": -0.035, "mean_absolute_difference_as_percent_of_the_mean_size": null, "mean_absolute_difference_in_changes_between_members_as_percent_of_their_mean_size": 8.3}, "optB88-vdW against rev-vdW-DF2": {"on_each_member's_sign": {"agree": 1, "disagree": 0, "too_close_to_tell": 1}, "on_each_pair's_order": {"agree": 1, "disagree": 0}, "mean_difference": 0.02, "mean_absolute_difference_as_percent_of_the_mean_size": null, "mean_absolute_difference_in_changes_between_members_as_percent_of_their_mean_size": 0.0}, "BEEF-vdW against rev-vdW-DF2": {"on_each_member's_sign": {"agree": 1, "disagree": 0, "too_close_to_tell": 1}, "on_each_pair's_order": {"agree": 1, "disagree": 0}, "mean_difference": 0.095, "mean_absolute_difference_as_percent_of_the_mean_size": null, "mean_absolute_difference_in_changes_between_members_as_percent_of_their_mean_size": 8.3}}}]}